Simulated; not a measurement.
{"material": "R-3m SrNiF₆(11-20) on Fddd Ag₂SO₄(111)", "family": "junctions of semiconductors and insulators", "design": {"substrate": "Ag2SO4", "film": "SrNiF6", "fit": 1}, "method": "One abrupt interface between two stoichiometric slabs in vacuum, at 0 K, with the film strained to the substrate. Indices are on the axes of each space group's standard setting. Each crystal was relaxed beforehand in r²SCAN+rVV10 in VASP. The learned potential PET-MAD ranked its faces and endings, and with D3 chose the arrangement, and but for magnetic metals and some other magnets set the film's thinning and inner displacements and each slab's far face, which DFT holds as they are. r²SCAN+rVV10 in our DFT code (PAW, 480 eV, dipole correction) relaxed up to 6 Å on each side of the interface, and the same atoms of each slab alone, for up to three pairs of endings. The values are those of the pair with the highest work of separation less the cost of its two cuts, which is the potential's less what the bare slabs gain in DFT. Band edges are those of the unstrained bulk crystals in HSE06, plus any spin–orbit shift from r²SCAN in VASP, lined up by the atoms' potentials in each slab's middle, and followed to the interface along any field there.", "check_against_measurements": {"summary": "The valence offsets were compared with published measurements on 103 pairs, whatever face was measured, and the conduction offsets on 40, many of them derived from measured gaps. They were 0.91 and 0.93 eV off (root mean square). Half of the valence offsets were within 0.38 eV, but 19 missed by over 1 eV, and the worst by 3.9 eV. Sorted afterwards, those with a face that is said to be made neutral by a partly filled plane, or with a warning of a field, did no better than predicting no change, and those with a gap of over 6 eV were about 1.2 eV off. The work and the dipole are unchecked. About a fifth of the library was added after this comparison: most of its magnets, ordered alloys and semimetals, every crystal of over 24 atoms, and those with Pr, Nd or a noble gas.", "properties": {"valence offset": {"bar": "missed, with a mean error in a change of 0.92 eV, against a bar of 0.35 and 1.76 for predicting no change", "least_change_taken_as_resolved": "0.95 eV"}, "conduction offset": {"bar": "missed, with a mean error in a change of 0.70 eV, against a bar of 0.35 and 1.42 for predicting no change", "least_change_taken_as_resolved": "0.95 eV"}}}, "known_limit": "Our DFT code often warns that a k-mesh, which is shifted off Γ, lacks the crystal's symmetry. For 107 bulk crystals with that warning, the HSE06 gaps were within 0.1 eV of VASP's. Its effect on the slabs is untested.", "warnings": ["Nothing tests how far the two crystals would react in time, or whether this interface could be grown. Other faces, endings or oxygen contents can give very different values."], "caution": "Some of these results are doubtful; see the notes after them.", "substrate": {"formula": "Ag2SO4", "space_group": "Fddd", "lattice_lengths_A": [5.774, 10.155, 12.617], "face": "(111)", "cells_in_the_ending": 1, "outer_planes_before_relaxing": "Ag, O₂ at 0.8 Å, AgO₂ at 1.3 Å, S at 1.5 Å", "on_the_relaxed_bare_face": "each element's outermost atom lies at a depth of 0.0 Å for O, 0.0 Å for Ag and 0.9 Å for S", "hse06_gap_eV": 3.16, "r2scan_rvv10_gap_without_spin_orbit_coupling_eV": 1.77, "spin_orbit_coupling_included": true, "bare_ionisation_energy_eV": 6.61, "bare_electron_affinity_eV": 3.45}, "film": {"formula": "SrNiF6", "space_group": "R-3m", "lattice_lengths_A": [7.042, 7.042, 6.602], "face": "(11-20)", "cells_in_the_ending": 1, "outer_planes_before_relaxing": "F₂, SrNiF₂ at 1.2 Å, F₂ at 2.5 Å", "on_the_relaxed_bare_face": "each element's outermost atom lies at a depth of 0.0 Å for F, 1.2 Å for Ni and 1.4 Å for Sr", "note": "The lattice lengths are the unstrained crystal's, and the bare levels the strained film's.", "hse06_gap_eV": 3.84, "r2scan_rvv10_gap_without_spin_orbit_coupling_eV": 2.03, "spin_orbit_coupling_included": true, "bare_ionisation_energy_eV": 10.87, "bare_electron_affinity_eV": 7.03}, "fit": "3 cells of SrNiF₆(11-20) on 2 of Ag₂SO₄(111), with [1-102] along [1-10], in 79.3 Å² and 256 atoms; the film is strained by +1.5% and −2.9% in the plane and +0.8% along its normal", "values": {"valence_offset_eV": -2.5, "conduction_offset_eV": -1.83, "work_of_separation_J_per_m2": 0.61, "shortest_distance_across_A": 2.24, "interface_dipole_eV": 1.75, "alignment": "staggered (type II), with the lower conduction edge in SrNiF₆ and the higher valence edge in Ag₂SO₄"}, "standard_errors": {}, "definitions": {"valence_offset_eV": "The film's valence edge less the substrate's.", "conduction_offset_eV": "The film's conduction edge less the substrate's.", "work_of_separation_J_per_m2": "The energy to part the interface into two relaxed slabs, with the film still strained.", "shortest_distance_across_A": "The shortest distance between an atom of the substrate and one of the film.", "interface_dipole_eV": "How far joining raises the film's levels against the substrate's, from where a common vacuum level puts them."}, "search": ["the learned potential PET-MAD, with D3's dispersion, relaxed 32 placings, and has a work of separation of 0.82 J/m² for this one", "Ag₂SO₄ ends, before relaxing and in one cell of its face, in Ag, O₂ at 0.8 Å, AgO₂ at 1.3 Å, S at 1.5 Å", "SrNiF₆ ends, before relaxing and in one cell of its face, in F₂, SrNiF₂ at 1.2 Å, F₂ at 2.5 Å"], "other_endings": [], "bonding": "shortest distance across 2.24 Å (F–Ag, the film's atom first); contacts within 1.17 times their covalent radii and 0.7 Å of both atoms' shortest: F–Ag 6.3 per nm² at 2.24–2.32 Å", "structure": {"cell_A": [[5.841, 0.0, 0.0], [2.854, 13.579, 0.0], [0.0, 0.0, 53.76]], "symbols": "Ag O O Ag O O S S O O Ag O O Ag Ag O O Ag O O S S O O Ag O O Ag Ag O O Ag O O S S O O Ag O O Ag Ag O O Ag O O S S O O Ag O O Ag Ag O O Ag O O S S O O Ag O O Ag Ag O O Ag O O S S O O Ag O O Ag Ag O O Ag O O S S O O Ag O O Ag Ag O O Ag O O S S O O Ag O O Ag F F Sr Ni F F F F F F Sr Ni F F F F F F Sr Ni F F F F F F Sr Ni F F F F F F Sr Ni F F F F F F Sr Ni F F F F F F Sr Ni F F F F F F Sr Ni F F F F F F Sr Ni F F F F F F Sr Ni F F F F F F Sr Ni F F F F F F Sr Ni F F F F F F Sr Ni F F F F F F Sr Ni F F F F F F Sr Ni F F F F F F Sr Ni F F F F F F Sr Ni F F F F F F Sr Ni F F F F", "substrate_atoms": 112, "positions_from_the_learned_potential_A": [[1.63, 2.11, 7.16], [3.86, 2.68, 7.37], [5.58, 0.97, 7.11], [4.53, 4.85, 8.01], [1.04, 4.24, 8.04], [3.43, 0.43, 8.12], [4.5, 1.47, 7.97], [1.54, 4.61, 9.38], [2.63, 5.6, 9.28], [5.04, 1.82, 9.33], [1.68, 1.05, 9.79], [6.26, 5.17, 10.18], [2.08, 3.4, 10.09], [4.43, 3.87, 10.78], [4.33, 0.47, 11.22], [1.02, 1.08, 12.07], [3.96, 5.96, 12.23], [1.47, 3.37, 12.51], [3.94, 2.42, 12.6], [1.62, 5.73, 12.8], [2.79, 6.64, 12.83], [4.28, 2.78, 14.0], [5.45, 3.69, 14.03], [1.7, 0.22, 14.23], [5.6, 6.05, 14.32], [3.11, 3.47, 14.6], [4.62, 1.56, 14.76], [1.25, 2.19, 15.48], [2.96, 5.38, 16.01], [5.44, 6.01, 16.73], [1.11, 4.1, 16.89], [4.45, 1.52, 17.17], [1.09, 0.56, 17.26], [4.6, 3.88, 17.46], [5.77, 4.79, 17.49], [1.43, 0.93, 18.66], [2.6, 1.84, 18.69], [6.11, 5.15, 18.89], [2.75, 4.19, 18.98], [6.1, 1.61, 19.26], [3.19, 6.49, 19.42], [4.31, 0.31, 20.27], [5.79, 3.49, 20.82], [2.34, 4.2, 21.38], [3.85, 2.31, 21.41], [2.56, 6.52, 21.86], [5.13, 5.55, 21.73], [1.57, 2.09, 22.24], [2.75, 2.98, 22.15], [5.5, 5.84, 23.15], [6.46, 7.0, 23.16], [3.23, 3.36, 23.49], [5.33, 2.48, 24.32], [4.27, 6.24, 23.86], [6.18, 4.67, 23.73], [2.41, 5.16, 24.9], [3.05, 8.9, 7.16], [5.28, 9.47, 7.37], [7.01, 7.76, 7.11], [5.95, 11.64, 8.01], [2.47, 11.03, 8.04], [4.86, 7.22, 8.12], [5.93, 8.26, 7.97], [2.96, 11.4, 9.38], [4.06, 12.39, 9.28], [6.46, 8.61, 9.33], [3.11, 7.84, 9.79], [7.68, 11.96, 10.18], [3.5, 10.19, 10.09], [5.86, 10.66, 10.78], [5.76, 7.26, 11.22], [2.45, 7.87, 12.07], [5.39, 12.75, 12.23], [2.89, 10.16, 12.51], [5.37, 9.2, 12.6], [3.04, 12.52, 12.8], [4.21, 13.43, 12.83], [5.71, 9.57, 14.0], [6.88, 10.48, 14.03], [3.12, 7.01, 14.23], [7.03, 12.84, 14.32], [4.54, 10.26, 14.6], [6.05, 8.35, 14.76], [2.68, 8.98, 15.48], [4.39, 12.17, 16.01], [6.86, 12.8, 16.73], [2.53, 10.89, 16.89], [5.88, 8.31, 17.17], [2.52, 7.35, 17.26], [6.03, 10.67, 17.46], [7.2, 11.58, 17.49], [2.85, 7.72, 18.66], [4.03, 8.63, 18.69], [7.54, 11.94, 18.89], [4.17, 10.98, 18.98], [7.52, 8.4, 19.26], [4.61, 13.28, 19.43], [5.75, 7.16, 20.21], [7.29, 10.48, 20.96], [3.74, 11.04, 21.36], [5.4, 9.27, 21.19], [4.06, 13.4, 21.81], [6.42, 12.57, 22.09], [3.19, 8.81, 22.08], [4.27, 9.79, 22.01], [7.06, 12.83, 23.43], [5.2, 0.36, 23.27], [4.78, 10.16, 23.36], [5.59, 8.49, 24.69], [6.03, 13.25, 24.4], [7.76, 11.6, 23.86], [4.06, 12.18, 24.36], [3.91, 2.13, 46.64], [5.91, 13.27, 46.65], [3.93, 12.22, 45.24], [3.5, 0.9, 45.45], [1.79, 1.34, 45.44], [5.22, 0.47, 45.5], [6.0, 13.25, 44.18], [3.89, 2.1, 44.16], [0.91, 2.16, 42.99], [3.07, 13.27, 43.01], [6.85, 12.22, 41.8], [0.58, 0.91, 41.77], [4.69, 1.27, 41.75], [2.3, 0.55, 41.8], [3.11, 13.24, 40.55], [0.92, 2.15, 40.54], [3.83, 2.16, 39.45], [6.01, 13.25, 39.46], [3.93, 12.22, 38.22], [3.5, 0.91, 38.23], [1.77, 1.23, 38.21], [5.23, 0.59, 38.24], [6.03, 13.24, 37.0], [3.85, 2.15, 36.99], [0.91, 2.16, 35.9], [3.09, 13.25, 35.91], [6.85, 12.22, 34.67], [0.58, 0.91, 34.68], [4.69, 1.23, 34.67], [2.31, 0.59, 34.69], [3.11, 13.24, 33.45], [0.92, 2.15, 33.44], [3.83, 2.16, 32.36], [6.01, 13.25, 32.37], [3.93, 12.22, 31.24], [3.51, 0.9, 31.13], [1.78, 1.29, 31.07], [5.23, 0.52, 31.13], [6.0, 13.25, 29.88], [3.9, 2.13, 29.88], [0.86, 2.16, 28.62], [3.06, 13.29, 28.63], [6.85, 12.25, 27.74], [0.56, 0.91, 27.35], [4.67, 1.34, 27.23], [2.3, 0.49, 27.38], [3.04, 13.24, 26.13], [1.0, 2.11, 26.07], [2.91, 6.66, 46.64], [2.06, 4.22, 46.65], [5.92, 3.17, 45.24], [2.51, 5.43, 45.45], [6.63, 5.87, 45.44], [4.23, 4.99, 45.5], [2.15, 4.19, 44.18], [2.9, 6.63, 44.16], [5.75, 6.68, 42.99], [5.06, 4.22, 43.01], [3.0, 3.17, 41.8], [5.42, 5.44, 41.77], [3.7, 5.8, 41.75], [1.31, 5.08, 41.8], [5.1, 4.19, 40.55], [5.77, 6.67, 40.54], [2.84, 6.69, 39.45], [2.16, 4.2, 39.46], [5.92, 3.17, 38.22], [2.51, 5.44, 38.23], [6.62, 5.76, 38.21], [4.23, 5.11, 38.24], [2.18, 4.19, 37.0], [2.85, 6.67, 36.99], [5.76, 6.69, 35.9], [5.08, 4.2, 35.91], [3.0, 3.17, 34.67], [5.43, 5.44, 34.68], [3.7, 5.76, 34.67], [1.31, 5.11, 34.69], [5.1, 4.19, 33.45], [5.77, 6.67, 33.44], [2.84, 6.69, 32.36], [2.16, 4.2, 32.37], [5.92, 3.17, 31.25], [2.51, 5.43, 31.13], [6.63, 5.83, 31.08], [4.23, 5.04, 31.11], [2.13, 4.2, 29.87], [2.91, 6.65, 29.88], [5.86, 6.57, 28.52], [4.99, 4.24, 28.55], [2.98, 3.08, 27.83], [5.41, 5.4, 27.24], [3.7, 5.98, 27.17], [1.29, 4.82, 27.13], [4.82, 4.16, 26.05], [6.0, 6.66, 26.04], [7.76, 11.19, 46.64], [6.91, 8.75, 46.65], [4.92, 7.69, 45.24], [7.35, 9.95, 45.45], [5.64, 10.39, 45.44], [3.23, 9.52, 45.5], [7.0, 8.72, 44.18], [7.74, 11.16, 44.16], [4.76, 11.21, 42.99], [4.07, 8.75, 43.01], [2.0, 7.7, 41.8], [4.43, 9.96, 41.77], [2.7, 10.32, 41.75], [6.15, 9.6, 41.8], [4.1, 8.71, 40.55], [4.77, 11.2, 40.54], [7.68, 11.21, 39.45], [7.01, 8.73, 39.46], [4.93, 7.7, 38.22], [7.35, 9.96, 38.23], [5.62, 10.28, 38.21], [3.24, 9.64, 38.24], [7.02, 8.71, 37.0], [7.7, 11.2, 36.99], [4.76, 11.21, 35.9], [4.09, 8.73, 35.91], [2.01, 7.7, 34.67], [4.43, 9.96, 34.68], [2.7, 10.28, 34.67], [6.16, 9.64, 34.69], [4.1, 8.71, 33.45], [4.77, 11.2, 33.44], [7.68, 11.21, 32.36], [7.01, 8.73, 32.37], [4.92, 7.71, 31.26], [7.34, 9.97, 31.13], [5.61, 10.34, 31.13], [3.22, 9.59, 31.09], [6.95, 8.73, 29.89], [7.7, 11.21, 29.89], [4.89, 11.11, 28.69], [4.14, 8.68, 28.72], [2.04, 7.73, 27.87], [4.44, 9.91, 27.46], [2.72, 10.4, 27.5], [6.15, 9.4, 27.23], [3.89, 8.72, 26.22], [4.85, 11.14, 26.21]], "relaxed_positions_A": [[1.63, 2.11, 7.16], [3.86, 2.68, 7.37], [5.58, 0.97, 7.11], [4.53, 4.85, 8.01], [1.04, 4.24, 8.04], [3.43, 0.43, 8.12], [4.5, 1.47, 7.97], [1.54, 4.61, 9.38], [2.63, 5.6, 9.28], [5.04, 1.82, 9.33], [1.68, 1.05, 9.79], [6.26, 5.17, 10.18], [2.08, 3.4, 10.09], [4.43, 3.87, 10.78], [4.33, 0.47, 11.22], [1.02, 1.08, 12.07], [3.96, 5.96, 12.23], [1.47, 3.37, 12.51], [3.94, 2.42, 12.6], [1.62, 5.73, 12.8], [2.79, 6.64, 12.83], [4.28, 2.78, 14.0], [5.45, 3.69, 14.03], [1.7, 0.22, 14.23], [5.6, 6.05, 14.32], [3.11, 3.47, 14.6], [4.62, 1.56, 14.76], [1.25, 2.19, 15.48], [2.96, 5.38, 16.01], [5.44, 6.01, 16.73], [1.11, 4.1, 16.89], [4.45, 1.52, 17.17], [1.09, 0.56, 17.26], [4.6, 3.88, 17.46], [5.77, 4.79, 17.49], [1.43, 0.93, 18.66], [2.6, 1.84, 18.69], [6.11, 5.15, 18.89], [2.75, 4.19, 18.98], [6.1, 1.61, 19.26], [3.2, 6.49, 19.43], [4.27, 0.29, 20.23], [5.8, 3.48, 20.73], [2.36, 4.19, 21.4], [3.86, 2.29, 21.42], [2.64, 6.51, 21.84], [5.21, 5.51, 21.7], [1.58, 2.08, 22.25], [2.77, 2.97, 22.16], [5.55, 5.82, 23.12], [6.52, 6.98, 23.13], [3.26, 3.34, 23.51], [5.35, 2.52, 24.28], [4.32, 6.24, 23.82], [6.23, 4.66, 23.74], [2.47, 5.18, 24.87], [3.05, 8.9, 7.16], [5.28, 9.47, 7.37], [7.01, 7.76, 7.11], [5.95, 11.64, 8.01], [2.47, 11.03, 8.04], [4.86, 7.22, 8.12], [5.93, 8.26, 7.97], [2.96, 11.4, 9.38], [4.06, 12.39, 9.28], [6.46, 8.61, 9.33], [3.11, 7.84, 9.79], [7.68, 11.96, 10.18], [3.5, 10.19, 10.09], [5.86, 10.66, 10.78], [5.76, 7.26, 11.22], [2.45, 7.87, 12.07], [5.39, 12.75, 12.23], [2.89, 10.16, 12.51], [5.37, 9.2, 12.6], [3.04, 12.52, 12.8], [4.21, 13.43, 12.83], [5.71, 9.57, 14.0], [6.88, 10.48, 14.03], [3.12, 7.01, 14.23], [7.03, 12.84, 14.32], [4.54, 10.26, 14.6], [6.05, 8.35, 14.76], [2.68, 8.98, 15.48], [4.39, 12.17, 16.01], [6.86, 12.8, 16.73], [2.53, 10.89, 16.89], [5.88, 8.31, 17.17], [2.52, 7.35, 17.26], [6.03, 10.67, 17.46], [7.2, 11.58, 17.49], [2.85, 7.72, 18.66], [4.03, 8.63, 18.69], [7.54, 11.94, 18.89], [4.17, 10.98, 18.98], [7.52, 8.4, 19.26], [4.62, 13.28, 19.44], [5.72, 7.17, 20.14], [7.32, 10.49, 20.94], [3.76, 11.05, 21.39], [5.42, 9.28, 21.19], [4.12, 13.41, 21.8], [6.45, 12.55, 22.14], [3.2, 8.81, 22.07], [4.29, 9.79, 22.02], [7.1, 12.83, 23.46], [5.26, 0.34, 23.28], [4.8, 10.13, 23.37], [5.6, 8.45, 24.66], [6.08, 13.29, 24.43], [7.78, 11.61, 23.94], [4.11, 12.22, 24.33], [3.89, 2.12, 46.56], [5.9, 13.26, 46.57], [3.91, 12.21, 45.16], [3.49, 0.89, 45.37], [1.77, 1.33, 45.36], [5.21, 0.45, 45.42], [5.99, 13.23, 44.1], [3.88, 2.09, 44.09], [0.89, 2.14, 42.92], [3.06, 13.26, 42.93], [6.83, 12.21, 41.72], [0.56, 0.9, 41.69], [4.68, 1.26, 41.68], [2.29, 0.54, 41.72], [3.09, 13.22, 40.47], [0.91, 2.13, 40.46], [3.82, 2.15, 39.37], [6.0, 13.24, 39.38], [3.92, 12.21, 38.14], [3.49, 0.9, 38.15], [1.76, 1.22, 38.14], [5.22, 0.57, 38.16], [6.01, 13.22, 36.92], [3.83, 2.13, 36.91], [0.9, 2.15, 35.83], [3.08, 13.24, 35.84], [6.84, 12.21, 34.6], [0.57, 0.9, 34.6], [4.68, 1.22, 34.59], [2.29, 0.57, 34.61], [3.09, 13.22, 33.37], [0.91, 2.13, 33.36], [3.82, 2.15, 32.28], [6.0, 13.24, 32.29], [3.92, 12.22, 31.07], [3.49, 0.89, 31.05], [1.77, 1.26, 31.01], [5.22, 0.53, 31.06], [5.99, 13.23, 29.81], [3.88, 2.13, 29.81], [0.86, 2.16, 28.6], [3.04, 13.26, 28.62], [6.85, 12.25, 27.61], [0.55, 0.9, 27.35], [4.65, 1.29, 27.24], [2.29, 0.51, 27.37], [3.06, 13.22, 26.13], [0.94, 2.09, 26.05], [2.9, 6.65, 46.56], [2.05, 4.21, 46.57], [5.91, 3.16, 45.16], [2.49, 5.41, 45.37], [6.62, 5.85, 45.36], [4.21, 4.98, 45.42], [2.14, 4.18, 44.1], [2.88, 6.62, 44.09], [5.74, 6.67, 42.92], [5.05, 4.21, 42.93], [2.98, 3.16, 41.72], [5.41, 5.42, 41.69], [3.68, 5.78, 41.68], [1.29, 5.07, 41.72], [5.08, 4.17, 40.47], [5.76, 6.66, 40.46], [2.82, 6.67, 39.37], [2.15, 4.19, 39.38], [5.91, 3.16, 38.14], [2.49, 5.42, 38.15], [6.6, 5.74, 38.14], [4.22, 5.1, 38.16], [2.16, 4.17, 36.92], [2.83, 6.66, 36.91], [5.74, 6.67, 35.83], [5.07, 4.19, 35.84], [2.99, 3.16, 34.6], [5.41, 5.42, 34.6], [3.68, 5.74, 34.59], [1.3, 5.1, 34.61], [5.08, 4.17, 33.37], [5.76, 6.66, 33.36], [2.82, 6.67, 32.28], [2.15, 4.19, 32.29], [5.91, 3.16, 31.08], [2.49, 5.42, 31.05], [6.61, 5.8, 31.02], [4.22, 5.05, 31.05], [2.12, 4.18, 29.8], [2.89, 6.65, 29.81], [5.87, 6.55, 28.5], [4.97, 4.2, 28.52], [2.98, 3.07, 27.73], [5.41, 5.39, 27.21], [3.69, 5.96, 27.15], [1.29, 4.82, 27.07], [4.82, 4.14, 26.02], [5.99, 6.69, 26.02], [7.74, 11.17, 46.56], [6.9, 8.74, 46.57], [4.91, 7.68, 45.16], [7.34, 9.94, 45.37], [5.62, 10.38, 45.36], [3.22, 9.51, 45.42], [6.99, 8.71, 44.1], [7.73, 11.14, 44.09], [4.74, 11.19, 42.92], [4.05, 8.73, 42.93], [1.99, 7.68, 41.72], [4.41, 9.95, 41.69], [2.69, 10.31, 41.68], [6.14, 9.59, 41.72], [4.09, 8.7, 40.47], [4.76, 11.19, 40.46], [7.67, 11.2, 39.37], [6.99, 8.71, 39.38], [4.91, 7.68, 38.14], [7.34, 9.95, 38.15], [5.61, 10.27, 38.14], [3.22, 9.63, 38.16], [7.01, 8.7, 36.92], [7.68, 11.19, 36.91], [4.75, 11.2, 35.83], [4.07, 8.71, 35.84], [1.99, 7.68, 34.6], [4.42, 9.95, 34.6], [2.69, 10.27, 34.59], [6.14, 9.63, 34.61], [4.09, 8.7, 33.37], [4.76, 11.19, 33.36], [7.67, 11.2, 32.28], [6.99, 8.71, 32.29], [4.91, 7.69, 31.11], [7.32, 9.96, 31.06], [5.59, 10.31, 31.07], [3.21, 9.6, 31.03], [6.94, 8.72, 29.82], [7.67, 11.21, 29.83], [4.9, 11.12, 28.64], [4.14, 8.66, 28.7], [2.04, 7.72, 27.78], [4.43, 9.91, 27.42], [2.7, 10.36, 27.49], [6.15, 9.42, 27.18], [3.89, 8.7, 26.18], [4.79, 11.13, 26.16]], "largest_force_eV_per_A": 0.054}, "notes_on_the_results": {"warnings": ["The slab of Ag₂SO₄ carries a field, by which its levels are put 0.13 eV higher at the interface than in its middle. The values are less sure for that.", "The slab of SrNiF₆ carries a field, by which its levels are put 0.14 eV lower at the interface than in its middle. The values are less sure for that.", "The joined cell has rearranged, moving an atom of Ag in Ag₂SO₄ by 2.0 Å, and another search could end elsewhere."]}, "run_times": ["structure search with the learned potential PET-MAD and D3 (256 atoms): 1,860 s on 16 vCPUs (AMD EPYC).", "r²SCAN+rVV10 potentials and edges of a bulk crystal in our DFT code, 2 runs (8 to 14 atoms): 7 s each on 16 vCPUs (AMD EPYC).", "HSE06 band edges of a bulk crystal in our DFT code, 2 runs (8 to 14 atoms): 7 to 24 s each on 16 vCPUs (AMD EPYC).", "r²SCAN+rVV10 relaxation of a slab in our DFT code, 3 runs (112 to 256 atoms): 148 to 3,188 s each on 16 vCPUs (AMD EPYC, Intel Xeon).", "r²SCAN+rVV10 single point of a slab in our DFT code, 3 runs (112 to 256 atoms): 60 to 1,483 s each on 16 vCPUs (AMD EPYC, Intel Xeon)."]}